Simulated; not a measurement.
{"series": "Pairs of N on a site of O with a defect on a site of Hf in zircon-type HfSiO4, at the charge 0", "what_changes": "the partner", "about": "These values are gathered from the members' own records, and the series may have further members that aren't given here. A pair of members is compared in the methods that have both. The methods disagree on it if two put it in opposite orders, each by more than any stated margin, and it's otherwise too close to tell if one is within that margin. Signs are counted likewise. A percentage is null where the mean size is within the margin. Agreement between methods doesn't show that they're right.", "quantities": [{"quantity": "the relaxation volume, in Å³", "methods_and_checks": ["Plane-wave PAW DFT, from supercells' stresses, with each method on its own lattice. Against measurements, and as a share of their mean size, HSE06 missed the volumes of 12 dopants in Si, Ge, GaAs and diamond by 20% on average, the pressure shifts of 16 levels in Si, Ge, GaAs and InP by 19%, and the traceless dipoles of 6 defects in Si and diamond by 26%, with every clear sign right. Most of those levels' shifts are largely the band's own. No other host was checked, and so no oxide or nitride."], "members": [{"member": "La on a site of Hf", "HSE06": 20.1, "DD-r²SCAN": 20.2, "r²SCAN": 20.0}, {"member": "Si on a site of Hf", "HSE06": -10.1, "DD-r²SCAN": -10.3, "r²SCAN": -10.0}, {"member": "Ti on a site of Hf", "HSE06": -4.6, "DD-r²SCAN": -4.5, "r²SCAN": -4.0}, {"member": "Y on a site of Hf", "HSE06": 11.4, "DD-r²SCAN": 11.4, "r²SCAN": 11.3}], "agreement": {"margin": 0.7, "all methods": {"on_each_member's_sign": {"agree": 4, "disagree": 0}, "on_each_pair's_order": {"agree": 6, "disagree": 0}}, "DD-r²SCAN against HSE06": {"on_each_member's_sign": {"agree": 4, "disagree": 0}, "on_each_pair's_order": {"agree": 6, "disagree": 0}, "mean_difference": 0.0, "mean_absolute_difference_as_percent_of_the_mean_size": 0.9, "mean_absolute_difference_in_changes_between_members_as_percent_of_their_mean_size": 0.9}, "r²SCAN against HSE06": {"on_each_member's_sign": {"agree": 4, "disagree": 0}, "on_each_pair's_order": {"agree": 6, "disagree": 0}, "mean_difference": 0.125, "mean_absolute_difference_as_percent_of_the_mean_size": 1.9, "mean_absolute_difference_in_changes_between_members_as_percent_of_their_mean_size": 2.2}}}]}